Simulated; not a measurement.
{"material": "Ia-3 In₂O₃(100) on P-42₁m AgYTe₂(001)", "family": "junctions of semiconductors and insulators", "design": {"substrate": "AgYTe2", "film": "In2O3", "fit": 1}, "method": "One abrupt interface between two stoichiometric slabs in vacuum, at 0 K, with the film strained to the substrate. Indices are on the axes of each space group's standard setting. Each crystal was relaxed beforehand in r²SCAN+rVV10 in VASP. The learned potential PET-MAD ranked its faces and endings, and with D3 chose the arrangement, and but for magnetic metals and some other magnets set the film's thinning and inner displacements and each slab's far face, which DFT holds as they are. r²SCAN+rVV10 in our DFT code (PAW, 480 eV, dipole correction) relaxed up to 6 Å on each side of the interface, and the same atoms of each slab alone, for up to three pairs of endings. The values are those of the pair with the highest work of separation less the cost of its two cuts, which is the potential's less what the bare slabs gain in DFT. Band edges are those of the unstrained bulk crystals in HSE06, plus any spin–orbit shift from r²SCAN in VASP, lined up by the atoms' potentials in each slab's middle, and followed to the interface along any field there.", "check_against_measurements": {"summary": "The valence offsets were compared with published measurements on 103 pairs, whatever face was measured, and the conduction offsets on 40, many of them derived from measured gaps. They were 0.91 and 0.93 eV off (root mean square). Half of the valence offsets were within 0.38 eV, but 19 missed by over 1 eV, and the worst by 3.9 eV. Sorted afterwards, those with a face that is said to be made neutral by a partly filled plane, or with a warning of a field, did no better than predicting no change, and those with a gap of over 6 eV were about 1.2 eV off. The work and the dipole are unchecked. About a fifth of the library was added after this comparison: most of its magnets, ordered alloys and semimetals, every crystal of over 24 atoms, and those with Pr, Nd or a noble gas.", "properties": {"valence offset": {"bar": "missed, with a mean error in a change of 0.92 eV, against a bar of 0.35 and 1.76 for predicting no change", "least_change_taken_as_resolved": "0.95 eV"}, "conduction offset": {"bar": "missed, with a mean error in a change of 0.70 eV, against a bar of 0.35 and 1.42 for predicting no change", "least_change_taken_as_resolved": "0.95 eV"}}}, "warnings": ["Only those faces of In₂O₃ that have small cells were tried, so it may have one of lower energy.", "Nothing tests how far the two crystals would react in time, or whether this interface could be grown. Other faces, endings or oxygen contents can give very different values."], "caution": "Some of these results are doubtful; see the notes after them.", "substrate": {"formula": "AgYTe2", "space_group": "P-42_1m", "lattice_lengths_A": [7.124, 7.124, 4.634], "face": "(001)", "cells_in_the_ending": 1, "outer_planes_before_relaxing": "Te₂, Y at 0.4 Å, Ag₂ at 1.3 Å, Y at 2.3 Å", "on_the_relaxed_bare_face": "each element's outermost atom lies at a depth of 0.0 Å for Te, 0.9 Å for Y and 1.4 Å for Ag", "hse06_gap_eV": 1.44, "r2scan_rvv10_gap_without_spin_orbit_coupling_eV": 1.08, "spin_orbit_coupling_included": true, "bare_ionisation_energy_eV": 5.11, "bare_electron_affinity_eV": 3.67}, "film": {"formula": "In2O3", "space_group": "Ia-3", "lattice_lengths_A": [10.15, 10.15, 10.15], "face": "(100)", "cells_in_the_ending": 1, "outer_planes_before_relaxing": "O₂, In₂ at 1.2 Å, In₂ at 1.5 Å, O₆ at 2.3 Å (the cut goes through a plane of O₈, and leaves it partly filled, with O₂)", "on_the_relaxed_bare_face": "each element's outermost atom lies at a depth of 0.0 Å for O and 1.2 Å for In", "note": "The lattice lengths are the unstrained crystal's, and the bare levels the strained film's.", "hse06_gap_eV": 2.6, "r2scan_rvv10_gap_without_spin_orbit_coupling_eV": 1.61, "spin_orbit_coupling_included": true, "bare_ionisation_energy_eV": 8.44, "bare_electron_affinity_eV": 5.84}, "fit": "1 cell of In₂O₃(100) on 2 of AgYTe₂(001), with [010] along [110], in 101.5 Å² and 240 atoms; the film is strained by −0.7% and −0.7% in the plane and +0.8% along its normal", "values": {"valence_offset_eV": -3.18, "conduction_offset_eV": -2.02, "work_of_separation_J_per_m2": 1.62, "shortest_distance_across_A": 2.05, "interface_dipole_eV": 0.15, "alignment": "a broken gap (type III), with the lower conduction edge in In₂O₃ and the higher valence edge in AgYTe₂"}, "standard_errors": {"work_of_separation_J_per_m2": 0.08, "valence_offset_eV": 0.24, "conduction_offset_eV": 0.24, "interface_dipole_eV": 0.49, "shortest_distance_across_A": 0.01}, "definitions": {"valence_offset_eV": "The film's valence edge less the substrate's.", "conduction_offset_eV": "The film's conduction edge less the substrate's.", "work_of_separation_J_per_m2": "The energy to part the interface into two relaxed slabs, with the film still strained.", "shortest_distance_across_A": "The shortest distance between an atom of the substrate and one of the film.", "interface_dipole_eV": "How far joining raises the film's levels against the substrate's, from where a common vacuum level puts them.", "standard_errors": "Rough allowances for tied endings, a field in a slab, charge in r²SCAN's bands or a semimetal's gap on the k-mesh. They aren't statistical, and leave out the method's own error."}, "search": ["the learned potential PET-MAD, with D3's dispersion, relaxed 32 placings of 2 pairs of endings, and has a work of separation of 1.70 J/m² for this one", "AgYTe₂ ends, before relaxing and in one cell of its face, in Te₂, Y at 0.4 Å, Ag₂ at 1.3 Å, Y at 2.3 Å", "In₂O₃ ends, before relaxing and in one cell of its face, in O₂, In₂ at 1.2 Å, In₂ at 1.5 Å, O₆ at 2.3 Å (the cut goes through a plane of O₈, and leaves it partly filled, with O₂)"], "other_endings": ["in the same DFT with In₂O₃ ending in O, In₂ at 1.2 Å, In₂ at 1.5 Å, O₇ at 2.4 Å (the cut goes through a plane of O₈, and leaves it partly filled, with O), which ranks 0.00 J/m² behind: valence offset −2.93 eV, conduction offset −1.76 eV, dipole −0.75 eV and work of separation 1.78 J/m², with a bare ionisation energy of 7.29 eV for In₂O₃ and O–Y nearest across (its joined cell's furthest atom, of Y, moved 2.52 Å; less sure, for a field in a slab, charge in r²SCAN's own bands, states deep in a bare slab's gap, a rearranged joined cell and the start of a reaction or of mixing)", "another pair of endings ties with the first, in this ranking or in the potential's alone, so its values could have come first"], "bonding": "shortest distance across 2.05 Å (O–Y, the film's atom first); contacts within 1.17 times their covalent radii and 0.7 Å of both atoms' shortest: O–Y 4.9 per nm² at 2.05–2.45 Å, In–Ag 2.0 per nm² at 2.77–3.32 Å, In–Te 4.9 per nm² at 2.82–3.25 Å", "structure": {"cell_A": [[7.124, 7.124, 0.0], [-7.124, 7.124, 0.0], [0.0, 0.0, 57.6]], "symbols": "Te Te Y Ag Ag Y Te Te Te Te Y Ag Ag Y Te Te Te Te Y Ag Ag Y Te Te Te Te Y Ag Ag Y Te Te Te Te Y Ag Ag Y Te Te Te Te Y Ag Ag Y Te Te Te Te Y Ag Ag Y Te Te Te Te Y Ag Ag Y Te Te Te Te Y Ag Ag Y Te Te Te Te Y Ag Ag Y Te Te O O In In In In O O O O O O O O O O In In In In In In In In O O O O O O O O O O O O In In In In In In In In O O O O O O O O O O O O In In In In In In In In O O O O O O O O O O O O In In In In In In In In O O O O O O O O O O O O In In In In In In In In O O O O O O O O O O O O In In In In In In In In O O O O O O O O O O O O In In In In In In In In O O O O O O O O O O In In In In O O", "substrate_atoms": 80, "positions_from_the_learned_potential_A": [[-5.11, 8.68, 6.69], [5.11, 5.59, 6.69], [-0.0, 3.57, 7.55], [0.0, 0.0, 8.05], [3.56, 3.57, 8.04], [-3.56, 7.13, 8.85], [1.51, 5.08, 9.52], [-1.52, 9.18, 9.52], [-5.0, 8.57, 11.38], [5.0, 5.68, 11.38], [-0.0, 3.56, 11.77], [0.0, 0.0, 12.71], [3.56, 3.56, 12.71], [-3.56, 7.12, 13.65], [1.44, 5.0, 14.03], [-1.44, 9.24, 14.03], [-5.0, 8.57, 16.02], [5.0, 5.68, 16.02], [-0.0, 3.56, 16.41], [0.0, 0.0, 17.34], [3.56, 3.56, 17.34], [-3.56, 7.12, 18.28], [1.44, 5.0, 18.67], [-1.44, 9.24, 18.67], [-5.0, 8.57, 20.65], [5.0, 5.68, 20.65], [-0.0, 3.56, 21.04], [0.0, 0.0, 21.98], [3.56, 3.56, 21.98], [-3.56, 7.12, 22.91], [1.46, 5.02, 23.22], [-1.45, 9.23, 23.25], [-4.95, 8.65, 25.2], [4.97, 5.63, 25.27], [0.02, 3.62, 25.51], [-0.01, 0.08, 26.0], [3.31, 3.71, 26.42], [-3.76, 7.43, 29.0], [1.37, 5.36, 27.76], [-1.07, 8.78, 28.01], [2.02, 8.68, 6.69], [-2.01, 5.59, 6.69], [-0.0, 10.69, 7.55], [0.0, 7.13, 8.05], [-3.56, 3.57, 8.04], [3.56, 7.13, 8.85], [1.51, 12.2, 9.52], [-1.52, 2.05, 9.52], [2.12, 8.57, 11.38], [-2.12, 5.68, 11.38], [-0.0, 10.69, 11.77], [-0.0, 7.12, 12.71], [3.56, 10.69, 12.71], [3.56, 7.12, 13.65], [1.44, 12.13, 14.03], [-1.44, 2.12, 14.03], [2.12, 8.57, 16.02], [-2.12, 5.68, 16.02], [-0.0, 10.69, 16.41], [-0.0, 7.12, 17.34], [3.56, 10.69, 17.34], [3.56, 7.12, 18.28], [1.44, 12.13, 18.67], [-1.44, 2.12, 18.67], [2.12, 8.57, 20.65], [-2.12, 5.68, 20.65], [-0.0, 10.69, 21.04], [-0.0, 7.12, 21.98], [3.56, 10.69, 21.98], [3.56, 7.12, 22.91], [1.43, 12.12, 23.26], [-1.44, 2.11, 23.24], [2.24, 8.62, 25.29], [-2.16, 5.63, 25.21], [-0.02, 10.57, 25.62], [0.02, 7.12, 25.97], [-3.48, 3.59, 26.75], [4.13, 6.53, 28.55], [1.62, 12.38, 27.5], [-1.45, 2.01, 27.71], [1.95, 7.31, 50.91], [-1.41, 7.32, 50.91], [-2.92, 6.98, 49.7], [3.45, 7.66, 49.7], [-6.86, 7.32, 49.14], [0.27, 7.32, 49.66], [5.32, 6.91, 48.98], [0.2, 5.33, 48.64], [0.33, 9.31, 48.64], [-4.79, 7.73, 48.99], [3.82, 9.39, 48.62], [-3.28, 5.24, 48.62], [-1.64, 7.4, 48.06], [0.1, 1.97, 48.14], [2.17, 7.23, 48.06], [0.43, 12.67, 48.14], [2.03, 9.21, 47.37], [-1.5, 5.41, 47.37], [-5.14, 9.03, 47.21], [-1.45, 12.73, 47.21], [-4.78, 5.68, 47.26], [1.68, 5.47, 47.18], [-1.81, 1.82, 47.26], [-1.14, 9.16, 47.19], [-1.43, 3.59, 46.24], [-3.17, 9.07, 46.34], [1.96, 11.04, 46.24], [3.7, 5.56, 46.34], [-5.39, 7.35, 45.95], [5.92, 7.28, 45.95], [0.44, 8.78, 45.83], [0.1, 5.85, 45.82], [-1.25, 11.01, 45.99], [-3.11, 5.76, 45.81], [3.65, 8.87, 45.81], [1.78, 3.62, 45.99], [-3.29, 10.87, 45.08], [-3.29, 3.75, 45.03], [0.02, 4.0, 44.71], [4.05, 7.1, 44.72], [0.51, 10.63, 44.71], [-3.51, 7.52, 44.72], [0.27, 7.31, 44.34], [-6.86, 7.31, 44.37], [-1.77, 7.14, 43.59], [0.1, 12.39, 43.59], [0.43, 2.23, 43.59], [2.31, 7.48, 43.59], [2.37, 10.78, 43.51], [-1.84, 3.85, 43.51], [-3.39, 9.42, 43.51], [3.93, 5.21, 43.51], [5.54, 7.48, 43.15], [0.1, 9.16, 43.15], [-5.01, 7.15, 43.15], [0.43, 5.46, 43.15], [-5.08, 9.09, 42.16], [-1.51, 12.66, 42.16], [2.05, 9.09, 42.16], [-1.51, 5.53, 42.16], [2.29, 5.77, 42.16], [1.81, 12.42, 42.16], [-1.76, 8.85, 42.16], [-1.27, 2.21, 42.16], [-1.44, 10.71, 41.17], [3.99, 9.03, 41.18], [1.98, 3.91, 41.18], [-3.46, 5.6, 41.17], [1.72, 7.41, 40.81], [-1.19, 7.22, 40.81], [0.37, 1.64, 40.81], [0.17, 12.98, 40.81], [-1.25, 3.92, 40.73], [4.0, 5.79, 40.73], [-3.47, 8.83, 40.73], [1.79, 10.7, 40.73], [-3.29, 3.75, 39.94], [-3.29, 10.87, 39.94], [0.03, 11.12, 39.6], [-3.06, 7.07, 39.6], [0.5, 3.51, 39.6], [3.59, 7.55, 39.6], [-6.86, 7.31, 39.26], [0.27, 7.31, 39.26], [5.35, 7.14, 38.48], [0.1, 5.27, 38.48], [0.43, 9.36, 38.48], [-4.82, 7.48, 38.48], [2.37, 3.66, 38.39], [-1.84, 10.97, 38.39], [3.73, 9.42, 38.39], [-3.19, 5.21, 38.39], [-1.58, 7.48, 38.03], [0.1, 2.03, 38.03], [2.12, 7.15, 38.03], [0.43, 12.59, 38.03], [2.05, 9.09, 37.05], [-1.51, 5.53, 37.05], [-5.08, 9.09, 37.05], [-1.51, 12.66, 37.05], [-4.83, 5.77, 37.05], [1.81, 5.29, 37.05], [5.37, 8.85, 37.05], [-1.27, 9.33, 37.05], [-1.44, 3.59, 36.06], [-3.13, 9.03, 36.06], [1.98, 11.04, 36.06], [3.66, 5.6, 36.06], [-5.4, 7.41, 35.7], [5.94, 7.22, 35.7], [0.37, 8.77, 35.7], [0.17, 5.86, 35.7], [-1.25, 11.05, 35.61], [-3.13, 5.79, 35.62], [3.66, 8.83, 35.62], [1.79, 3.58, 35.62], [-3.3, 10.89, 34.91], [-3.29, 3.75, 34.87], [0.03, 3.97, 34.51], [4.08, 7.07, 34.51], [0.51, 10.69, 34.52], [-3.55, 7.53, 34.53], [0.3, 7.3, 34.14], [-6.86, 7.29, 34.17], [-1.76, 7.14, 33.21], [0.05, 12.4, 33.36], [0.44, 2.21, 33.44], [2.32, 7.45, 33.21], [2.39, 10.89, 33.29], [-1.85, 3.83, 33.28], [-3.45, 9.42, 33.39], [3.97, 5.19, 33.32], [5.51, 7.52, 32.96], [0.18, 9.15, 32.91], [-4.96, 7.07, 32.94], [0.41, 5.47, 32.83], [-5.09, 9.01, 32.02], [5.57, 5.67, 31.89], [2.21, 9.2, 32.03], [-1.65, 5.45, 31.94], [2.35, 5.6, 32.02], [1.73, 12.44, 31.85], [-1.77, 9.03, 32.17], [-1.25, 2.19, 31.92], [-1.61, 10.77, 31.05], [3.99, 9.14, 30.93], [2.18, 3.8, 30.96], [-3.47, 5.66, 30.62], [0.39, 1.61, 30.74], [0.1, 12.94, 30.59], [-1.19, 4.04, 30.46], [3.79, 6.19, 30.61], [-3.26, 8.51, 30.78], [1.73, 10.6, 30.51], [-3.29, 3.7, 29.69], [-3.26, 10.51, 29.68], [-0.1, 11.17, 29.46], [0.62, 3.2, 29.43], [-4.69, 9.31, 28.65], [-2.06, 11.83, 28.56]], "relaxed_positions_A": [[-5.11, 8.68, 6.69], [5.11, 5.59, 6.69], [-0.0, 3.57, 7.55], [0.0, 0.0, 8.05], [3.56, 3.57, 8.04], [-3.56, 7.13, 8.85], [1.51, 5.08, 9.52], [-1.52, 9.18, 9.52], [-5.0, 8.57, 11.38], [5.0, 5.68, 11.38], [0.0, 3.56, 11.77], [0.0, 0.0, 12.71], [3.56, 3.56, 12.71], [-3.56, 7.12, 13.65], [1.44, 5.0, 14.03], [-1.44, 9.24, 14.03], [-5.0, 8.57, 16.02], [5.0, 5.68, 16.02], [0.0, 3.56, 16.41], [0.0, 0.0, 17.34], [3.56, 3.56, 17.34], [-3.56, 7.12, 18.28], [1.44, 5.0, 18.67], [-1.44, 9.24, 18.67], [-5.0, 8.57, 20.65], [5.0, 5.68, 20.65], [0.0, 3.56, 21.04], [0.0, 0.0, 21.98], [3.56, 3.56, 21.98], [-3.56, 7.12, 22.91], [1.45, 5.04, 23.25], [-1.44, 9.23, 23.28], [-4.92, 8.71, 25.2], [4.97, 5.59, 25.28], [-0.02, 3.65, 25.52], [0.01, 0.07, 25.85], [3.17, 3.82, 26.44], [-3.69, 7.42, 28.98], [1.29, 5.42, 27.85], [-0.89, 8.67, 28.23], [2.02, 8.68, 6.69], [-2.01, 5.59, 6.69], [-0.0, 10.69, 7.55], [0.0, 7.13, 8.05], [-3.56, 3.57, 8.04], [3.56, 7.13, 8.85], [1.51, 12.2, 9.52], [-1.52, 2.05, 9.52], [2.12, 8.57, 11.38], [-2.12, 5.68, 11.38], [0.0, 10.69, 11.77], [0.0, 7.12, 12.71], [3.56, 10.69, 12.71], [3.56, 7.12, 13.65], [1.44, 12.13, 14.03], [-1.44, 2.12, 14.03], [2.12, 8.57, 16.02], [-2.12, 5.68, 16.02], [0.0, 10.69, 16.41], [0.0, 7.12, 17.34], [3.56, 10.69, 17.34], [3.56, 7.12, 18.28], [1.44, 12.13, 18.67], [-1.44, 2.12, 18.67], [2.12, 8.57, 20.65], [-2.12, 5.68, 20.65], [0.0, 10.69, 21.04], [0.0, 7.12, 21.98], [3.56, 10.69, 21.98], [3.56, 7.12, 22.91], [1.42, 12.11, 23.31], [-1.44, 2.12, 23.27], [2.28, 8.63, 25.33], [-2.22, 5.66, 25.33], [-0.01, 10.55, 25.66], [0.01, 7.17, 25.83], [-3.5, 3.55, 26.9], [4.1, 6.53, 28.53], [1.6, 12.41, 27.51], [-1.41, 1.94, 27.69], [1.94, 7.31, 50.92], [-1.42, 7.31, 50.92], [-2.92, 6.97, 49.71], [3.45, 7.65, 49.7], [-6.86, 7.32, 49.15], [0.26, 7.31, 49.66], [5.32, 6.9, 48.99], [0.2, 5.32, 48.65], [0.33, 9.31, 48.65], [-4.79, 7.73, 49.0], [3.81, 9.39, 48.62], [-3.29, 5.24, 48.63], [-1.64, 7.4, 48.07], [0.1, 1.97, 48.15], [2.16, 7.23, 48.07], [0.43, 12.66, 48.15], [2.03, 9.21, 47.37], [-1.5, 5.41, 47.38], [-5.14, 9.02, 47.22], [-1.46, 12.72, 47.22], [-4.78, 5.68, 47.27], [1.67, 5.47, 47.19], [-1.82, 1.82, 47.27], [-1.15, 9.16, 47.19], [-1.44, 3.59, 46.25], [-3.17, 9.07, 46.34], [1.96, 11.03, 46.25], [3.7, 5.55, 46.34], [-5.39, 7.35, 45.96], [5.92, 7.28, 45.95], [0.43, 8.77, 45.83], [0.09, 5.85, 45.83], [-1.25, 11.01, 46.0], [-3.12, 5.75, 45.82], [3.64, 8.87, 45.82], [1.78, 3.62, 46.0], [-3.3, 10.87, 45.09], [-3.3, 3.75, 45.04], [0.01, 4.0, 44.71], [4.05, 7.1, 44.73], [0.51, 10.62, 44.71], [-3.52, 7.52, 44.73], [0.26, 7.31, 44.34], [-6.86, 7.31, 44.37], [-1.78, 7.14, 43.6], [0.09, 12.39, 43.6], [0.43, 2.23, 43.6], [2.3, 7.48, 43.6], [2.37, 10.78, 43.52], [-1.84, 3.84, 43.51], [-3.4, 9.42, 43.52], [3.93, 5.2, 43.52], [5.54, 7.47, 43.16], [0.1, 9.16, 43.16], [-5.01, 7.15, 43.16], [0.43, 5.46, 43.15], [-5.08, 9.09, 42.17], [-1.52, 12.65, 42.17], [2.04, 9.09, 42.17], [-1.52, 5.53, 42.17], [2.29, 5.77, 42.17], [1.8, 12.41, 42.17], [-1.76, 8.85, 42.17], [-1.28, 2.21, 42.17], [-1.45, 10.71, 41.18], [3.99, 9.02, 41.18], [1.97, 3.91, 41.18], [-3.46, 5.6, 41.18], [1.72, 7.41, 40.82], [-1.19, 7.22, 40.82], [0.36, 1.64, 40.82], [0.16, 12.98, 40.82], [-1.26, 3.92, 40.74], [3.99, 5.79, 40.74], [-3.47, 8.83, 40.74], [1.78, 10.7, 40.74], [-3.3, 3.75, 39.95], [-3.3, 10.87, 39.95], [0.03, 11.11, 39.61], [-3.06, 7.07, 39.61], [0.5, 3.51, 39.61], [3.59, 7.55, 39.61], [-6.86, 7.31, 39.27], [0.26, 7.31, 39.27], [5.35, 7.14, 38.49], [0.09, 5.27, 38.48], [0.43, 9.35, 38.48], [-4.82, 7.48, 38.49], [2.37, 3.65, 38.4], [-1.84, 10.97, 38.4], [3.73, 9.42, 38.4], [-3.2, 5.2, 38.4], [-1.59, 7.47, 38.04], [0.1, 2.03, 38.04], [2.11, 7.15, 38.04], [0.43, 12.59, 38.04], [2.04, 9.09, 37.05], [-1.52, 5.53, 37.05], [-5.08, 9.09, 37.05], [-1.52, 12.65, 37.05], [-4.84, 5.77, 37.05], [1.8, 5.29, 37.05], [5.36, 8.85, 37.05], [-1.28, 9.33, 37.05], [-1.45, 3.59, 36.07], [-3.13, 9.02, 36.07], [1.97, 11.04, 36.07], [3.66, 5.6, 36.07], [-5.4, 7.41, 35.71], [5.93, 7.22, 35.71], [0.36, 8.76, 35.71], [0.16, 5.85, 35.71], [-1.26, 11.05, 35.62], [-3.13, 5.79, 35.62], [3.65, 8.83, 35.62], [1.78, 3.58, 35.62], [-3.3, 10.88, 34.89], [-3.3, 3.75, 34.86], [0.02, 3.97, 34.49], [4.07, 7.08, 34.5], [0.51, 10.68, 34.5], [-3.55, 7.53, 34.51], [0.29, 7.3, 34.13], [-6.87, 7.28, 34.16], [-1.76, 7.12, 33.23], [0.04, 12.41, 33.37], [0.45, 2.21, 33.45], [2.31, 7.46, 33.24], [2.38, 10.88, 33.3], [-1.85, 3.84, 33.3], [-3.44, 9.4, 33.39], [3.95, 5.2, 33.33], [5.51, 7.53, 32.97], [0.16, 9.14, 32.92], [-4.97, 7.06, 32.96], [0.42, 5.47, 32.85], [-5.08, 9.0, 32.0], [5.55, 5.67, 31.88], [2.2, 9.2, 32.02], [-1.65, 5.44, 31.92], [2.35, 5.6, 31.99], [1.74, 12.44, 31.83], [-1.77, 9.01, 32.14], [-1.26, 2.19, 31.9], [-1.64, 10.78, 31.08], [3.98, 9.16, 30.95], [2.2, 3.78, 30.97], [-3.47, 5.64, 30.65], [0.39, 1.59, 30.75], [0.09, 12.95, 30.61], [-1.17, 4.01, 30.49], [3.79, 6.2, 30.6], [-3.28, 8.49, 30.78], [1.7, 10.62, 30.54], [-3.3, 3.7, 29.66], [-3.26, 10.51, 29.66], [-0.12, 11.18, 29.46], [0.63, 3.16, 29.41], [-4.67, 9.26, 28.66], [-2.05, 11.85, 28.58]], "largest_force_eV_per_A": 0.036}, "notes_on_the_results": {"warnings": ["The slab of In₂O₃ carries a field, by which its levels are put 0.13 eV lower at the interface than in its middle. The values are less sure for that.", "In₂O₃'s bare levels, and so the dipole, are those of its partly filled plane, and may be far from a real surface's. So may the line-up, where the crystals hardly bond.", "In r²SCAN's narrower gaps the two crystals' bands overlap, so charge that passes between them may make the offsets too small.", "The joined cell has rearranged, moving an atom of Y in AgYTe₂ by 1.5 Å and an atom of O in In₂O₃ by 1.6 Å, and another search could end elsewhere.", "The crystals have begun to react or mix, and the values include that. These atoms have lost at least half of their shortest bonds to their own crystal, and are bonded to the other: 1 Y of AgYTe₂ (from Te to O)."]}, "run_times": ["structure search with the learned potential PET-MAD and D3 (240 atoms): 950 s on 16 vCPUs (Intel Xeon).", "r²SCAN+rVV10 potentials and edges of a bulk crystal in our DFT code, 2 runs (8 to 40 atoms): 6 to 42 s each on 16 vCPUs (AMD EPYC, Intel Xeon).", "HSE06 band edges of a bulk crystal in our DFT code (8 atoms): 19 s on 16 vCPUs (AMD EPYC).", "HSE06 band edges of a bulk crystal in our DFT code (40 atoms): 15 s on 60 vCPUs (AMD EPYC).", "r²SCAN+rVV10 relaxation of a slab in our DFT code, 5 runs (80 to 240 atoms): 68 to 690 s each on 16 vCPUs (AMD EPYC).", "r²SCAN+rVV10 single point of a slab in our DFT code, 5 runs (80 to 240 atoms): 40 to 269 s each on 16 vCPUs (AMD EPYC, Intel Xeon)."]}